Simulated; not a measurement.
{"series": "Core-level shifts of the host's atoms around a guest on a site of Zn next to F on a site of O in wurtzite ZnO", "what_changes": "the guest and the charge, and with them at times the shape or the kind of site", "about": "These values are gathered from the members' own records, and the series may have further members that aren't given here. A pair of members is compared in the methods that have both. The methods disagree on it if two put it in opposite orders, each by more than any stated margin, and it's otherwise too close to tell if one is within that margin. Signs are counted likewise. A percentage is null where the mean size is within the margin. Agreement between methods doesn't show that they're right.", "quantities": [{"quantity": "the O 1s shift of any O that is bonded to H, or else of the defect's own O, or else of the one whose bonds it changes most, or if our count of bonds finds none, of the one within 5.5 Å that has the largest initial-state shift, against its own site in the perfect crystal (or, if it's on none, the mean of the sites), in eV", "methods_and_checks": ["Each is a ΔSCF shift in VASP, with a whole core hole, on r²SCAN's structure in a cell of 140 sites, and is positive for a higher binding energy. A small v is a vacancy. This method missed its lab check: r²SCAN's shifts of hosts' atoms were a mean 56% off those measured for the same bonds at surfaces, at interfaces and in films, mostly too large at charged defects and too small at neutral ones, and its shifts of guests were 89% off. That of Si–H in silicon had the wrong sign, and no metal's line was checked."], "members": [{"member": "Ag_Zn–F_O(0)", "note": "The O is on or near a site of its own, 2.2 Å from the nearest part of the defect, and has 3 Zn at 1.91 to 1.93 Å and 1 Ag at 2.23 Å.", "r²SCAN": -0.61, "HSE06": -0.62, "PBEsol": -0.55}, {"member": "Cu_Zn–F_O(0)", "note": "The O is on or near a site of its own, 2.2 Å from the nearest part of the defect, and has 3 Zn at 1.93 to 1.94 Å and 1 Cu at 2.18 Å.", "r²SCAN": -0.63, "HSE06": -0.7, "PBEsol": -0.55}], "agreement": {"margin": 0.1, "all methods": {"on_each_member's_sign": {"agree": 2, "disagree": 0}, "on_each_pair's_order": {"agree": 0, "disagree": 0, "too_close_to_tell": 1}}, "HSE06 against r²SCAN": {"on_each_member's_sign": {"agree": 2, "disagree": 0}, "on_each_pair's_order": {"agree": 0, "disagree": 0, "too_close_to_tell": 1}, "mean_difference": -0.04, "mean_absolute_difference_as_percent_of_the_mean_size": 6.5, "mean_absolute_difference_in_changes_between_members_as_percent_of_their_mean_size": null}, "PBEsol against r²SCAN": {"on_each_member's_sign": {"agree": 2, "disagree": 0}, "on_each_pair's_order": {"agree": 0, "disagree": 0, "too_close_to_tell": 1}, "mean_difference": 0.07, "mean_absolute_difference_as_percent_of_the_mean_size": 11.3, "mean_absolute_difference_in_changes_between_members_as_percent_of_their_mean_size": null}}}]}